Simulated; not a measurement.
{"formula": "Hf5TaSi4", "space_group": "P4/m", "property": "orbital make-up of the electronic states", "method": {"name": "r²SCAN, with Löwdin's projections of the states", "program": "our DFT code", "known_error": "In our tests on 61 crystals, our DFT code and VASP agreed within 0.05 eV on a centre and 1 point on a share nine times in ten, but another choice of orbitals often changes a share by 10 to 60% of itself, and typically moves a centre by 0.1 eV, or by 0.3 for an early metal's d and 0.7 for a metal's p."}, "notes": ["Our DFT code projects the states on free atoms' orbitals, made orthogonal by Löwdin's method, and our own script averages over energy, so counts and shares are approximate.", "A shell's centre is the mean energy of the middle 80% of its filled states, over all its element's atoms, and its marks are the means around their 10% and 90% points. Its count includes its share of the bonds, so a formally empty shell has one too.", "Energies are from the Fermi level, and states are counted down to −17 eV. A shell may have gaps between its marks, so its centre is a mean and needn't be a level. Weight in a distant band can pull a mark far out, and the centre too.", "Densities of states are of both spins, and are converged to about 5%, except beside narrow peaks and in dips. Those at the Fermi level are averaged over about 0.1 eV, so beside a steep edge they take in its tail.", "The rest of the states lies in shells that aren't named, such as most elements' outer s, or in no orbital, as between the atoms. Most metals' empty p shells aren't projected on, so their neighbours' counts and shares take in part of that weight.", "These states are calculated without spin–orbit coupling, which would split Hf 5d and Ta 5d."], "structure": {"cell": {"a": 6.898, "c": 3.679}, "sites": [["Hf", "1a", 0, 0, 0], ["Hf", "4k", 0.1784, 0.3299, 0.5], ["Ta", "1c", 0.5, 0.5, 0], ["Si", "4j", 0.1255, 0.6236, 0]], "relaxed_in": "r²SCAN", "starting_structure": "a guess, made by putting other elements into another crystal's structure, and relaxing or resizing it with learned potentials"}, "values": {"filled_shells": {"Hf 5d": {"electrons_per_atom": 3.2, "centre_eV": -2.18, "lower_mark_eV": -6.4, "upper_mark_eV": -0.3}, "Ta 5d": {"electrons_per_atom": 4.1, "centre_eV": -1.76, "lower_mark_eV": -4.9, "upper_mark_eV": -0.4}, "Si 3p": {"electrons_per_atom": 2.9, "centre_eV": -3.42, "lower_mark_eV": -6.6, "upper_mark_eV": -1.4}}, "states_at_the_fermi_level_per_eV_per_atom": 0.52, "mean_states_per_eV_per_atom_in_ranges_from_the_fermi_level": {"−1.5 to 0 eV": 0.73, "−0.3 to 0 eV": 0.67, "0 to 0.3 eV": 0.4, "0 to 1.5 eV": 0.34}, "shares_at_the_fermi_level_percent": {"Hf 5d": 69, "Ta 5d": 16, "Si 3p": 7, "the rest": 9}, "states_at_the_fermi_level_per_eV_per_atom_of_its_element": {"Hf 5d": 0.71, "Ta 5d": 0.8, "Si 3p": 0.087}}, "ground_state": {"method": "r²SCAN", "program": "our DFT code", "energy_above_hull_meV_per_atom": 5, "magnetic_order": "none"}, "notes_on_the_results": {"notes": ["Within 1.5 eV of the Fermi level the density of states, per eV and atom and averaged over about 0.1 eV, is highest (0.91) at −1.20 eV. Within 1.5 eV of the Fermi level it is lowest (0.19) at +0.85 eV."]}, "run_times": {"this_property": ["Our DFT code, r²SCAN single point with density of states (10 atoms, 250 k-points, 1,800-point k-mesh for the density of states): 28 s on 16 vCPUs (AMD EPYC)."]}}